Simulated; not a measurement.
{"reaction": "MoOF4 + AlH(CH3)2 → MoH(O)F3 + Al(CH3)2F", "what": "Exchange of ligands in the gas: F on Mo changes places with H on the Al of AlH(CH3)2.", "about": "One reaction of two uncharged molecules in the gas. The first is a precursor for atomic layer or chemical vapour deposition, a fragment of one or the product of its earlier exchanges, and the other a co-reactant, etchant, by-product or radical that it may meet. Such reactions run where doses overlap, and are only analogues of those on a surface. The reaction was listed by rule, so the same pair may react faster in another way, and its molecules may never have been made. Each is taken as a monomer, though some, such as BH3 and many of Al's, dimerise. Formulas show which atoms are joined, and no multiple bonds.", "method": {"program": "PySCF 2.15.1, in Gaussian basis sets with density fitting. Elements beyond Kr have scalar-relativistic core potentials, and lighter ones no relativity.", "search": "The learned potential OrbMol-v2 searched each molecule's shapes, conformers and spins. It sought the path from random guesses with the bonds half made, and by drawing the free molecules together, and followed each saddle down on both sides. Isomers of one complex are taken to interconvert freely.", "structures": "The lowest few forms of each molecule and the lowest path's saddles were relaxed in ωB97X-D3(BJ), in def2-TZVP with def2-SVP on C and H. So were that path's intermediates, and the reactants' complex and the deepest one where the potential binds them by over 34 kJ/mol, in one whole spin. That functional also gave the harmonic vibrations (by finite differences), the dipoles, the Mayer bond orders and the Hirshfeld charges, whose free atoms are spherical, spin-restricted Hartree–Fock ones. A structure that is marked as repeated is ωB97X-V's instead, as are its vibrations.", "energies": "Single points on those structures in def2-TZVPD, with no counterpoise correction. ωB97M-V is the main method, and each molecule has the spin that is lowest in it. Open shells are unrestricted, and so is a singlet saddle, pair's complex or molecule with a partly filled d shell, where ωB97X-D3(BJ) finds that lower. Those states were tested for stability only in that functional, from which the others start. The d⁰ molecules of Cr, Ru and Os were tested too, unless a doubt says otherwise, but are taken as open shells only where all four functionals prefer that by 8 kJ/mol or more, since exact exchange favours it. Other singlet molecules are restricted and untested. r²SCAN has no exact exchange, and usually puts barriers too low. Spin–orbit coupling is left out, but for the levels of free O, OH and halogen atoms, which are from separate first-order PBE0 runs in our DFT code.", "CCSD(T)": "On restricted Hartree–Fock orbitals with a frozen core, in def2-TZVPP, plus MP2's change on going to def2-QZVPP. It isn't extrapolated to a complete basis. Transition metals' outer s and p shells, and the d shells of Ga to Br and In to I, are correlated in these valence bases with no counterpoise correction, which overbinds their saddles and complexes (by up to 26 kJ/mol, or 39%, in a few tests in MP2).", "thermal_terms": "Ideal gases at 1 bar, of rigid rotors with unscaled harmonic vibrations, each in one conformer. The entropy of modes under about 100 cm⁻¹ is damped by Grimme's formula. All the methods share these terms.", "rates": "Transition-state theory from the free reactants over each saddle, with Eckart's tunnelling. That is in series with their meeting, as hard spheres 5 Å across, and with the products' parting, by detailed balance with such a meeting (or for a single product, with its falling apart at kT/h). They're forward rates, in the limit of high pressure, with any complex in a steady state. An error of 10 kJ/mol changes one eightfold at 300 °C. The shared entropies' error can be tenfold too, and isn't in the spread.", "starts": "The second search also started from like pairs' saddles."}, "known_errors": ["Against measurements on small molecules, ωB97M-V missed three of our five marks. Its reaction enthalpies are off by 7 kJ/mol on average (8%) in 27 cases with no transition metal, which passed, and by 20 (24%) in 14 with one, which missed. Its 16 rates of abstraction are off threefold on average, which passed. Its 12 other rates are off twentyfold, and their changes between like cases by 106%, which missed. The worst are its only two of transition metals: Ti(NMe2)4 with NH3 is ten million times too slow, for no known reason, and Fe(CO)4 with H2, which changes spin, 20,000 times too fast. Its 20 activation energies are off by 7 kJ/mol (42%), which missed. In that order CCSD(T), which lacks that Ti case, is off by 6%, 16%, elevenfold, eightfold and 21%. Four more cases have no calculated rate. Nearly all the rates are of silanes and germanes, and none is of Mo, W, Ru, Rh or Ir, nor of an exchange between centres, a silylation, an addition to an oxo or a transfer of O.", "In 47 random cases with a rate, most of them small, a separate search from other random starts gave one over ten times higher in 1 (2%), by 300,000 times, and over ten times lower in 2.", "DFT refines only the potential's lowest saddle for a stage, unless that fails. "], "molecules": {"MoOF4": {"spin": "singlet", "reacting_bonds": ["Mo–F 1.84 Å, order 0.90"], "charges_e": ["Mo +1.13"], "dipole_D": 0.24, "symmetry_number": 4}, "AlH(CH3)2": {"spin": "singlet", "reacting_bonds": ["Al–H 1.59 Å, order 0.94"], "charges_e": ["Al +0.55"], "dipole_D": 0.75, "symmetry_number": 2}, "MoH(O)F3": {"spin": "singlet", "reacting_bonds": ["Mo–H 1.68 Å, order 0.92"], "charges_e": ["Mo +1.02"], "dipole_D": 0.42, "symmetry_number": 1}, "Al(CH3)2F": {"spin": "singlet", "reacting_bonds": ["Al–F 1.67 Å, order 1.06"], "charges_e": ["Al +0.65"], "dipole_D": 1.97, "symmetry_number": 2}}, "reaction_enthalpy_at_298_K_kJ_mol": {"ωB97M-V": -88.2, "PW6B95-D3(BJ)": -85.0, "PBE0-D3(BJ)": -80.9, "r²SCAN-D4": -68.6, "CCSD(T)": -90.6, "range": "22.0 kJ/mol, 27% of their mean size", "signs": "agree"}, "of_which_zero_point_kJ_mol": 4.1, "reaction_entropy_at_298_K_J_mol_K": 18.5, "ωB97M-V_reaction_free_energy_at_1_bar_kJ_mol": {"100 °C": -95.2, "200 °C": -97.1, "300 °C": -98.9, "400 °C": -100.8}, "paths": [{"whole_spin": "singlet", "tries": 130, "path": "The lowest that one search found. A lower one may exist.", "another_search": "Those tries were in two searches, and the other's path is 0.0 powers of ten slower at 300 °C in ωB97M-V.", "stages": [{"no_barrier": "On the potential the free reactants can fall together into an intermediate with both the old and the new bonds with no barrier. ωB97X-D3(BJ) single points at 20 places on that approach, from +2 to -167 kJ/mol over those molecules in their lowest spins, show none over 4 kJ/mol, though one between two of them wouldn't show, and that functional and basis tend to bind more than ωB97M-V does."}, {"saddle_between": "an intermediate with both the old and the new bonds and the products' complex, by descents on the potential, whose saddle is like this one", "imaginary_mode_cm-1": "98i", "enthalpy_over_the_free_reactants_at_298_K_kJ_mol": {"ωB97M-V": -136.9, "PW6B95-D3(BJ)": -136.1, "PBE0-D3(BJ)": -126.2, "r²SCAN-D4": -122.9, "CCSD(T)": -140.2, "range": "17.3 kJ/mol, 13% of their mean size", "signs": "agree"}, "of_which_zero_point_kJ_mol": 8.9, "entropy_at_298_K_J_mol_K": -170.1, "parting": ["Mo–F 2.33 Å, order 0.22", "Al–H 2.29 Å, order 0.06"], "forming": ["Mo–H 1.72 Å, order 0.86", "Al–F 1.73 Å, order 0.78"], "charge_on_the_first_reactants_atoms_e": -0.16, "structure_Å": "Mo 0.00 0.00 0.00; F 1.38 1.18 -0.17; F 1.72 -1.35 0.82; F -0.91 -1.39 0.87; F 0.39 -1.08 -1.45; O -1.28 0.98 -0.31; Al 1.23 -1.57 2.46; C 1.95 -0.27 3.70; H 2.43 0.58 3.19; H 2.70 -0.74 4.36; H 1.16 0.14 4.36; C 0.45 -3.28 2.88; H 1.10 -3.87 3.56; H 0.26 -3.88 1.98; H -0.51 -3.15 3.41; H 0.24 0.35 1.67"}]}], "rates": {"°C": [100, 200, 300, 400], "log10_rate_constant_cm3_per_molecule_and_s": {"ωB97M-V": [-9.5, -9.4, -9.4, -9.4], "PW6B95-D3(BJ)": [-9.5, -9.4, -9.4, -9.4], "PBE0-D3(BJ)": [-9.5, -9.4, -9.4, -9.4], "r²SCAN-D4": [-9.5, -9.4, -9.4, -9.4], "CCSD(T)": [-9.5, -9.4, -9.4, -9.4], "range": [0.0, 0.0, 0.0, 0.0]}, "ωB97M-V_log10_chance_per_collision": [0.0, 0.0, 0.0, 0.0], "ωB97M-V_limited_at_300_°C_by": "the reactants' meeting, so this is only a ceiling, and the need to line up can make the real rate far lower", "ωB97M-V_tunnelling_factor_at_the_highest_saddle": [1.0, 1.0, 1.0, 1.0]}, "doubts": ["Some of these results are doubtful; see the notes after them."], "notes_on_the_results": {"doubts": ["Only one of the two searches found the lowest saddle, and it found no other near it. So this pair's saddles are easily missed, and a far lower one may exist.", "Its highest saddle lies below the free reactants in electronic energy, where transition-state theory overstates the rate."]}, "run_times": ["search over shapes, conformers and spins, with the learned potential OrbMol-v2, 4 runs (6 to 10 atoms): 15 to 22 s each on 4 vCPUs (AMD EPYC).", "ωB97X-D3(BJ) relaxations and vibrations, and single points in four functionals, in PySCF, 2 runs (6 atoms): 120 to 175 s each on 8 vCPUs (AMD EPYC).", "ωB97X-D3(BJ) relaxations and vibrations, and single points in four functionals, in PySCF, 2 runs (10 atoms): 106 to 127 s each on 4 vCPUs (AMD EPYC).", "search for a reaction's path, with the learned potential OrbMol-v2, 2 runs (16 atoms): 349 to 663 s each on 16 vCPUs (AMD EPYC, Intel Xeon).", "ωB97X-D3(BJ) single points along a path, in PySCF, 2 runs (16 atoms): 311 to 317 s each on 16 vCPUs (AMD EPYC).", "ωB97X-D3(BJ) saddle search and vibrations, and single points in four functionals, in PySCF, 2 runs (16 atoms): 821 to 945 s each on 16 vCPUs (AMD EPYC, Intel Xeon).", "ωB97X-V saddle search and vibrations, and single points in four functionals, in PySCF (16 atoms): 1,488 s on 32 vCPUs (Intel Xeon).", "ωB97X-D3(BJ) relaxation of a complex, its vibrations, and single points in four functionals, in PySCF, 6 runs (16 atoms): 854 to 1,509 s each on 16 vCPUs (AMD EPYC, Intel Xeon).", "ωB97X-V relaxation of a complex, its vibrations, and single points in four functionals, in PySCF, 4 runs (16 atoms): 1,166 to 1,616 s each on 32 vCPUs (AMD EPYC, Intel Xeon).", "CCSD(T) in a triple-zeta basis, and MP2 in that and a quadruple-zeta one, in PySCF, 2 runs (16 atoms): 4,616 to 5,121 s each on 32 vCPUs (AMD EPYC).", "CCSD(T) in a triple-zeta basis, and MP2 in that and a quadruple-zeta one, in PySCF, 3 runs (6 to 10 atoms): 176 to 485 s each on 8 vCPUs (AMD EPYC, Intel Xeon).", "CCSD(T) in a triple-zeta basis, and MP2 in that and a quadruple-zeta one, in PySCF (10 atoms): 158 s on 4 vCPUs (AMD EPYC)."]}